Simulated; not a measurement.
{"material": "C2/m CuAl(001) on Pnma BiCuS₂(001)", "family": "metals on semiconductors and insulators", "design": {"substrate": "BiCuS2", "film": "CuAl", "fit": 1}, "method": "One abrupt interface between two stoichiometric slabs in vacuum, at 0 K, with the film strained to the substrate. Indices are on the axes of each space group's standard setting. Each crystal was relaxed beforehand in r²SCAN+rVV10 in VASP. The learned potential PET-MAD ranked its faces and endings, and with D3 chose the arrangement, and but for magnetic metals and some other magnets set the film's thinning and inner displacements and each slab's far face, which DFT holds as they are. r²SCAN+rVV10 in our DFT code (PAW, 480 eV, dipole correction) relaxed up to 6 Å on each side of the interface, and the same atoms of each slab alone, for up to three pairs of endings. The values are those of the pair with the highest work of separation less the cost of its two cuts, which is the potential's less what the bare slabs gain in DFT. Band edges are those of the unstrained bulk crystals in HSE06, plus any spin–orbit shift, lined up by the atoms' potentials in each slab's middle, and followed to the interface along any field there. The spin–orbit shifts of BiCuS₂ are HSE06's own, on that build. They're how far the whole zone's edges move, against the mean potential, when the coupling is turned on.", "check_against_measurements": {"summary": "The barriers were compared with published measurements on 249 pairs, whatever face was measured and with a pair's two barriers related by its measured gap, and were 0.45 eV off for electrons and 0.53 for holes (root mean square), with the largest misses on wide gaps. Their differences between two substrates under one metal beat predicting none, though for electrons only narrowly without the gaps of over 5 eV, but those between two metals on one substrate didn't: they were 0.44 eV off against 0.38, though 70% of those measured at 0.2 eV or more had the right sign. The works were compared with those of 62 pairs, mostly from liquid drops on ceramics or glass and then raised by 28% (the median by which the solid metals' calculated surface energies exceed their liquids' measured surface tensions), and were 0.76 J/m² too high on average, most of all on nitrides, SiC and diamond, and their differences were worse than predicting none (1.04 against 0.54 J/m²). The dipole is unchecked. Where two metals' barriers were calculated to differ by 0.65 eV or more, the measured difference was typically a third of that, so a ranking of metals is the calculation's, and may not hold in real contacts. The 25 electron barriers that were calculated at 0.6 eV or less, with 1.5 eV or more for holes, were 0.5 eV too low on average. About a fifth of the library was added after this comparison: most of its magnets, ordered alloys and semimetals, every crystal of over 24 atoms, and those with Pr, Nd or a noble gas. Eleven electron barriers with those metals, seven of them Cr's, were then 0.77 eV off, or 0.43 without Cr on BN, which was 2.2 eV too low. Three more were stopped unfinished.", "properties": {"electron barrier": {"bar": "missed, with an error in a change of substrate of 0.63 eV, against a bar of 0.40 and 1.31 for predicting no change", "least_change_taken_as_resolved": "0.65 eV"}, "hole barrier": {"bar": "missed, with an error in a change of substrate of 0.80 eV, against a bar of 0.40 and 1.71 for predicting no change", "least_change_taken_as_resolved": "0.8 eV"}}, "failed": {"a barrier's change between two metals on one substrate": "an error of 0.44 eV, against a bar of 0.40 and 0.38 for predicting no change", "work of separation": "an error in a change of 1.04 J/m², against a bar of 0.45 and 0.54 for predicting no change"}}, "known_limit": "Against measurements of liquid metals on crystals with a gap, this method's works of separation did worse than predicting no change. They are those of ideal, clean faces, and can be many times the measured ones, above all on diamond, SiC and nitrides.", "warnings": ["Nothing tests how far the two crystals would react in time, or whether this interface could be grown. Other faces, endings or oxygen contents can give very different values."], "caution": "Some of these results are doubtful; see the notes after them.", "substrate": {"formula": "BiCuS2", "space_group": "Pnma", "lattice_lengths_A": [6.179, 3.892, 14.384], "face": "(001)", "cells_in_the_ending": 1, "outer_planes_before_relaxing": "CuS, S at 1.2 Å, Bi at 1.7 Å", "on_the_relaxed_bare_face": "each element's outermost atom lies at a depth of 0.0 Å for S, 0.7 Å for Cu and 1.7 Å for Bi", "hse06_gap_eV": 1.08, "r2scan_rvv10_gap_without_spin_orbit_coupling_eV": 0.73, "spin_orbit_coupling_included": true, "bare_ionisation_energy_eV": 6.01, "bare_electron_affinity_eV": 4.93}, "film": {"formula": "CuAl", "space_group": "C2/m", "lattice_lengths_A": [11.932, 4.062, 6.834], "face": "(001)", "cells_in_the_ending": 1, "outer_planes_before_relaxing": "Cu₂, Al₂ at 1.4 Å, Al at 1.7 Å, Cu₂ at 3.0 Å", "on_the_relaxed_bare_face": "each element's outermost atom lies at a depth of 0.0 Å for Cu and 1.1 Å for Al", "note": "The lattice lengths are the unstrained crystal's, and the bare levels the strained film's.", "bare_work_function_eV": 4.45}, "fit": "2 cells of CuAl(001) on 2 of BiCuS₂(001), with [010] along [010], in 48.1 Å² and 124 atoms; the film is strained by +3.6% and −4.2% in the plane and +0.1% along its normal", "values": {"electron_barrier_eV": null, "hole_barrier_eV": null, "work_of_separation_J_per_m2": 1.4, "shortest_distance_across_A": 2.24, "interface_dipole_eV": null}, "standard_errors": {"electron_barrier_eV": null, "hole_barrier_eV": null, "interface_dipole_eV": null}, "definitions": {"electron_barrier_eV": "The substrate's conduction edge less the Fermi level.", "hole_barrier_eV": "The Fermi level less the substrate's valence edge.", "work_of_separation_J_per_m2": "The energy to part the interface into two relaxed slabs, with the film still strained.", "shortest_distance_across_A": "The shortest distance between an atom of the substrate and one of the film.", "interface_dipole_eV": "How far joining raises the film's levels against the substrate's, from where a common vacuum level puts them.", "standard_errors": "Rough allowances for tied endings, a field in a slab, charge in r²SCAN's bands or a semimetal's gap on the k-mesh. They aren't statistical, and leave out the method's own error."}, "search": ["the learned potential PET-MAD, with D3's dispersion, relaxed 48 placings of 3 pairs of endings, and has a work of separation of 1.55 J/m² for this one", "BiCuS₂ ends, before relaxing and in one cell of its face, in CuS, S at 1.2 Å, Bi at 1.7 Å", "CuAl ends, before relaxing and in one cell of its face, in Cu₂, Al₂ at 1.4 Å, Al at 1.7 Å, Cu₂ at 3.0 Å"], "other_endings": null, "bonding": "shortest distance across 2.24 Å (Cu–S, the film's atom first); contacts within 1.17 times their covalent radii and 0.7 Å of both atoms' shortest: Cu–S 8.3 per nm² at 2.24–2.45 Å, Cu–Cu 8.3 per nm² at 2.44–2.48 Å, Al–Cu 8.3 per nm² at 2.47–2.87 Å", "structure": {"cell_A": [[3.892, 0.0, 0.0], [0.0, 12.357, 0.0], [0.0, 0.0, 57.6]], "symbols": "S Cu S Bi Bi S Cu S S Cu S Bi Bi S Cu S S Cu S Bi Bi S Cu S S Cu S Bi Bi S Cu S S Cu S Bi Bi S Cu S S Cu S Bi Bi S Cu S S Cu S Bi Bi S Cu S S Cu S Bi Bi S Cu S Al Cu Al Cu Cu Al Al Al Cu Cu Al Cu Al Cu Cu Al Al Al Cu Cu Al Cu Al Cu Cu Al Al Al Cu Cu Al Cu Al Cu Cu Al Al Al Cu Cu Al Cu Al Cu Cu Al Al Al Cu Cu Al Cu Al Cu Cu Al Al Al Cu Cu", "substrate_atoms": 64, "positions_from_the_learned_potential_A": [[2.92, 5.33, 6.98], [2.92, 1.26, 7.68], [0.98, 2.24, 8.16], [0.97, 4.76, 8.68], [2.92, 1.47, 10.66], [2.92, 3.98, 11.13], [0.97, 4.66, 12.19], [0.97, 0.75, 12.31], [0.97, 3.84, 14.33], [0.97, 1.57, 14.44], [2.92, 0.85, 15.49], [2.92, 4.52, 16.02], [0.97, 1.66, 17.8], [0.97, 5.32, 18.34], [2.92, 4.61, 19.39], [2.92, 2.34, 19.5], [2.92, 5.42, 21.52], [2.92, 1.52, 21.63], [0.97, 2.24, 22.68], [0.97, 4.75, 23.22], [2.92, 1.43, 24.99], [2.92, 3.94, 25.53], [0.97, 4.66, 26.58], [0.97, 0.75, 26.69], [0.97, 3.84, 28.71], [0.97, 1.57, 28.82], [2.91, 0.78, 29.79], [2.93, 4.47, 30.46], [1.0, 1.65, 31.88], [0.79, 5.4, 32.76], [2.05, 4.38, 34.48], [2.9, 2.45, 33.57], [2.92, 11.51, 6.98], [2.92, 7.44, 7.68], [0.98, 8.42, 8.16], [0.97, 10.94, 8.68], [2.92, 7.65, 10.66], [2.92, 10.16, 11.13], [0.97, 10.84, 12.19], [0.97, 6.93, 12.31], [0.97, 10.02, 14.33], [0.97, 7.75, 14.44], [2.92, 7.03, 15.49], [2.92, 10.7, 16.02], [0.97, 7.84, 17.8], [0.97, 11.5, 18.34], [2.92, 10.79, 19.39], [2.92, 8.51, 19.5], [2.92, 11.6, 21.52], [2.92, 7.7, 21.63], [0.97, 8.41, 22.68], [0.97, 10.93, 23.22], [2.92, 7.61, 24.99], [2.92, 10.12, 25.53], [0.97, 10.84, 26.58], [0.97, 6.93, 26.69], [0.97, 10.02, 28.71], [0.97, 7.75, 28.82], [2.92, 6.97, 29.79], [2.91, 10.63, 30.45], [0.97, 7.84, 31.88], [1.17, 11.58, 32.78], [3.68, 10.63, 34.42], [2.95, 8.61, 33.6], [1.9, 1.84, 50.62], [3.85, 3.28, 50.59], [3.85, 10.89, 50.46], [3.85, 0.98, 49.46], [1.9, 11.75, 49.34], [3.85, 3.38, 48.12], [1.9, 1.31, 47.86], [3.85, 11.64, 47.58], [1.9, 3.26, 46.44], [3.85, 1.61, 46.33], [1.9, 10.17, 45.11], [3.85, 11.64, 45.08], [1.9, 0.76, 45.05], [1.9, 3.14, 43.83], [3.85, 1.5, 43.69], [3.85, 11.67, 42.54], [3.85, 3.45, 42.27], [1.9, 1.4, 42.0], [1.9, 11.57, 40.85], [3.85, 9.93, 40.71], [3.83, 12.29, 39.48], [1.89, 1.41, 39.48], [3.86, 2.87, 39.44], [1.86, 11.43, 38.24], [3.82, 9.78, 38.12], [1.78, 1.42, 36.96], [3.75, 11.7, 36.63], [3.89, 3.55, 36.39], [3.7, 1.34, 35.35], [1.75, 11.99, 35.12], [3.85, 8.02, 50.62], [1.9, 9.46, 50.59], [1.9, 4.71, 50.46], [1.9, 7.16, 49.46], [3.85, 5.57, 49.34], [1.9, 9.55, 48.12], [3.85, 7.49, 47.86], [1.9, 5.46, 47.58], [3.85, 9.44, 46.44], [1.9, 7.79, 46.33], [3.85, 3.99, 45.11], [1.9, 5.47, 45.08], [3.85, 6.94, 45.05], [3.85, 9.32, 43.83], [1.9, 7.68, 43.69], [1.9, 5.49, 42.54], [1.9, 9.63, 42.27], [3.85, 7.58, 42.0], [3.85, 5.39, 40.85], [1.9, 3.75, 40.71], [1.92, 6.12, 39.49], [3.86, 7.59, 39.48], [1.9, 9.06, 39.45], [0.0, 5.26, 38.25], [1.93, 3.61, 38.12], [0.07, 7.59, 36.96], [2.0, 5.53, 36.64], [1.86, 9.73, 36.39], [2.05, 7.52, 35.35], [0.11, 5.8, 35.09]], "relaxed_positions_A": [[2.92, 5.33, 6.98], [2.92, 1.26, 7.68], [0.98, 2.24, 8.16], [0.97, 4.76, 8.68], [2.92, 1.47, 10.66], [2.92, 3.98, 11.13], [0.97, 4.66, 12.19], [0.97, 0.75, 12.31], [0.97, 3.84, 14.33], [0.97, 1.57, 14.44], [2.92, 0.85, 15.49], [2.92, 4.52, 16.02], [0.97, 1.66, 17.8], [0.97, 5.32, 18.34], [2.92, 4.61, 19.39], [2.92, 2.34, 19.5], [2.92, 5.42, 21.52], [2.92, 1.52, 21.63], [0.97, 2.24, 22.68], [0.97, 4.75, 23.22], [2.92, 1.43, 24.99], [2.92, 3.94, 25.53], [0.97, 4.66, 26.58], [0.97, 0.75, 26.69], [0.97, 3.84, 28.71], [0.97, 1.57, 28.82], [2.92, 0.81, 29.79], [2.93, 4.49, 30.47], [1.05, 1.7, 31.93], [0.77, 5.45, 32.8], [2.13, 4.45, 34.43], [2.95, 2.46, 33.65], [2.92, 11.51, 6.98], [2.92, 7.44, 7.68], [0.98, 8.42, 8.16], [0.97, 10.94, 8.68], [2.92, 7.65, 10.66], [2.92, 10.16, 11.13], [0.97, 10.84, 12.19], [0.97, 6.93, 12.31], [0.97, 10.02, 14.33], [0.97, 7.75, 14.44], [2.92, 7.03, 15.49], [2.92, 10.7, 16.02], [0.97, 7.84, 17.8], [0.97, 11.5, 18.34], [2.92, 10.79, 19.39], [2.92, 8.51, 19.5], [2.92, 11.6, 21.52], [2.92, 7.7, 21.63], [0.97, 8.41, 22.68], [0.97, 10.93, 23.22], [2.92, 7.61, 24.99], [2.92, 10.12, 25.53], [0.97, 10.84, 26.58], [0.97, 6.93, 26.69], [0.97, 10.02, 28.71], [0.97, 7.75, 28.82], [2.91, 6.99, 29.8], [2.91, 10.67, 30.47], [0.88, 7.89, 31.93], [1.16, 11.63, 32.8], [3.66, 10.64, 34.41], [2.87, 8.63, 33.65], [1.91, 1.79, 50.69], [3.86, 3.23, 50.66], [3.86, 10.84, 50.52], [3.86, 0.93, 49.53], [1.91, 11.7, 49.41], [3.86, 3.32, 48.19], [1.91, 1.26, 47.93], [3.86, 11.58, 47.65], [1.91, 3.21, 46.51], [3.86, 1.55, 46.4], [1.91, 10.12, 45.17], [3.86, 11.59, 45.15], [1.91, 0.71, 45.12], [1.91, 3.09, 43.9], [3.86, 1.45, 43.76], [3.86, 11.62, 42.6], [3.86, 3.39, 42.34], [1.91, 1.34, 42.07], [1.91, 11.51, 40.91], [3.86, 9.87, 40.78], [3.84, 12.23, 39.54], [1.9, 1.35, 39.52], [3.87, 2.84, 39.49], [1.86, 11.39, 38.31], [3.82, 9.71, 38.17], [1.76, 1.37, 36.98], [3.75, 11.62, 36.69], [3.91, 3.49, 36.42], [3.67, 1.25, 35.4], [1.74, 11.95, 35.16], [3.86, 7.97, 50.69], [1.91, 9.41, 50.66], [1.91, 4.66, 50.52], [1.91, 7.11, 49.53], [3.86, 5.52, 49.41], [1.91, 9.5, 48.19], [3.86, 7.43, 47.93], [1.91, 5.4, 47.65], [3.86, 9.39, 46.51], [1.91, 7.73, 46.4], [3.86, 3.94, 45.17], [1.91, 5.41, 45.15], [3.86, 6.89, 45.12], [3.86, 9.27, 43.9], [1.91, 7.63, 43.76], [1.91, 5.44, 42.6], [1.91, 9.57, 42.34], [3.86, 7.52, 42.07], [3.86, 5.34, 40.91], [1.91, 3.69, 40.78], [1.93, 6.05, 39.54], [3.87, 7.53, 39.52], [1.9, 9.02, 39.49], [0.02, 5.21, 38.31], [1.95, 3.53, 38.17], [0.13, 7.55, 36.98], [2.03, 5.44, 36.69], [1.86, 9.67, 36.43], [2.12, 7.44, 35.4], [0.15, 5.77, 35.15]], "largest_force_eV_per_A": 0.02}, "notes_on_the_results": {"warnings": ["The comparison with measurements had no search of the whole zone, and took every spin–orbit shift from r²SCAN, so it doesn't test how the edges of BiCuS₂ are found here."], "why_null": "Values of electron_barrier_eV, hole_barrier_eV, interface_dipole_eV and other_endings that aren't known to be sound are left out."}, "run_times": ["structure search with the learned potential PET-MAD and D3 (124 atoms): 475 s on 16 vCPUs (AMD EPYC).", "r²SCAN+rVV10 potentials and edges of a bulk crystal in our DFT code (16 atoms): 9 s on 16 vCPUs (AMD EPYC).", "HSE06 band edges of a bulk crystal in our DFT code (16 atoms): 8 s on 60 vCPUs (AMD EPYC).", "r²SCAN+rVV10 relaxation of a slab in our DFT code, 7 runs (60 to 124 atoms): 62 to 1,265 s each on 16 vCPUs (AMD EPYC, Intel Xeon).", "r²SCAN+rVV10 single point of a slab in our DFT code, 3 runs (124 atoms): 183 to 217 s each on 60 vCPUs (AMD EPYC).", "r²SCAN+rVV10 single point of a slab in our DFT code, 4 runs (60 to 64 atoms): 84 to 159 s each on 16 vCPUs (AMD EPYC, Intel Xeon).", "HSE06 band edges of BiCuS₂, at listed points and over the zone, in our DFT code (16 atoms): 25 s on 16 vCPUs (AMD EPYC).", "HSE06 band edges of BiCuS₂ over the zone, without and with spin–orbit coupling, each started from r²SCAN, in our DFT code (16 atoms): 782 s on 16 vCPUs (Intel Xeon)."]}